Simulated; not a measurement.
{"film": "amorphous In₂O₃", "defect": "one added O", "series": "Added O atoms in amorphous In₂O₃, from site to site", "method": "Plane-wave PAW DFT in our DFT code, at the one k-point (¼, ¼, ¼) and at the film's own fixed lattice. r²SCAN found the structures, with the middle of a smooth cutoff at 330 eV in the searches and then at 540 eV. HSE06, DD-PBE0 and HISS are single points at those structures, at 510 eV. DD-PBE0 has 1/ε∞ = 0.243 of exact exchange, by the film's calculated ε∞, and HISS is a double range-separated hybrid. An even number of electrons was relaxed without spin, and then tested for a lower magnetic state in r²SCAN, but in the hybrids only at a peroxide's saddles with a narrow gap. \"HSE06, relaxed\" is no single point, but has each structure converged again in HSE06. At each charge DFT relaxed starting structures about the site. Where a first round of those gave a form of the wanted sort, with an even number of electrons, a learned potential proposed more. The lowest form of that sort was taken, which needn't be the lowest in the cell. Where hops were searched, it then settled, step by step, into any lower minimum that it reaches with its charge kept, either over less than 0.2 eV or, if that minimum is no hop away, by a way no higher than its lowest hop. The film wasn't annealed about it. At −2 the added O is an oxide ion like the rest, and is taken to be the one that is left over when all O are matched to the perfect film's sites by the least movement. At 0 two O are bonded, as a peroxide. The first starts lay within about 3.5 Å of the chosen O, and were followed wherever they relaxed to. The charge −1, which has one hole within 4.2 Å of the added O, was searched from their forms. A single hole counts as trapped if two atoms have at least 0.45 of its spin in r²SCAN, by Hirshfeld's moments. r²SCAN tends to spread a hole, and to distort the film too little about it. It may find none where a hybrid would, and the hybrids' single points may bind one too weakly. That, or a missed form, would make the correlation energy U too low. So a hole was also relaxed in HSE06 directly, with the metals pushed back from one O near the defect, and the spin set there. It began from r²SCAN's lowest minimum, or from the form with no hole, and r²SCAN's starts may include its result. In \"HSE06, relaxed\", levels and comparisons between sites take the lower of the two forms, unless that hole went over 4.2 Å away. Where it's over 0.1 eV the lower, those comparisons leave out the other methods' values that involve this charge, as a film's means always do. They leave out those values in every method where HSE06's hole didn't stay at the defect, and r²SCAN's lies over 0.2 eV above one that spread or went elsewhere. A hop moves the defect by over 1.5 Å, or changes which anions are bonded to each other. It keeps its charge all the way, and in r²SCAN has a barrier back of at least 0.15 eV. Ways on which the charge leaves for a band weren't aimed at, and don't count. An oxide ion often moves by pushing on the next, so any O within 3 Å of it may make that move. But where the spare's own place moves no more than 1.5 Å, it's called a rearrangement, and isn't ranked among the ion's hops. A peroxide's paths were searched without spin, so a lower one on which its two holes part would be missed. A hop's barrier is r²SCAN's highest saddle over the start, with no zero-point energy or correction for images. Where it has several, those within 0.1 eV of that one were tested too, and some lower ones, as where its prefactor is large. So was every saddle at which a peroxide's bond is over 1.6 Å long, or shared with a third O, as the hybrids raise those. Its rate adds the waiting time over any of them that lengthens the wait by a quarter or more in some method. An untested one may still be the slowest. A rate is along that one way, and counts no time in any minimum but the start. A hop's end may fall further. A single hop may be undone, so these aren't the activation energies of diffusion. Climbing-image nudged elastic bands (NEBs) ran towards the likeliest neighbouring minima. A saddle was sought at each hump, and any that converged was relaxed down both sides, until saddles, or NEBs with no hump, joined the two ends, or a few rounds had run. The lowest hops found are given, with each sort of end in turn. Rates are from harmonic transition-state theory with quantum modes and no thermal expansion, times Skodje and Truhlar's tunnelling factor for a parabolic barrier. A prefactor is one saddle's rate divided by exp(−barrier/kT), so it includes the zero-point energy, which the barrier leaves out. Every method's rate has r²SCAN's prefactor, in which any other mode within 15 cm⁻¹ of zero counts as 15. The modes are the whole cell's, at the lower cutoff. Structures and charges are r²SCAN's. A way that was still unjoined after a few rounds of NEBs was dropped, unless those put it under every joined hop, in which case more were run. In, Ga and Zn count as bonded to O, F or N within 2.65, 2.35 and 2.5 Å, and to Cl within 0.35 more. Two anions are bonded within 2.1 Å, or 2.3 with Cl. A metal's count of O leaves out an added O₂. Its bond to O is broken or made if it passes that length by 0.15 Å on both sides.", "film's_making": "The film is modelled by 7 cubic, periodic and stoichiometric cells of 180 atoms, with no surface and no hydrogen of their own. A learned potential cooled each from a melt, at 30 K/ps from 1,900 to 700 K, at no pressure. Most compositions were cooled more slowly, but those like this one then tend to crystallise. 5 more of this film's cells were dropped for beginning to crystallise. r²SCAN relaxed the cells to zero pressure, though a cube keeps a shear stress of about 1 GPa, and aged them: it put a vacancy (neutral, and +2) or a proton at each O, or a hydride beside each metal atom, relaxed, undid that and relaxed again, and kept any form that was over 0.04 eV lower with no O–O or metal–metal bond. A wider search can still find lower ones. A sputtered or ALD film isn't made so, and its structure may differ.", "known_errors": "At 14 sites of seven such defects in two compositions, r²SCAN's search was repeated with about twice the starts and paths. Two, of F and Cl in an O's place, found lower starts and hadn't ended. Of the others' 14 lowest barriers, eight stayed within 0.05 eV, and six fell, by 3 to 23%, so a lower hop is often missed. Converged again in cells four times as large, in r²SCAN at the lower cutoff, 13 barriers moved by 0.06 eV (root mean square; 4% of their mean), and one of them by about 20%. Another, which moves 26 atoms, didn't converge there. At the same structures, 94 r²SCAN barriers, none of them O₂'s, differed in VASP by 0.05 eV (root mean square; 4% of their mean), and the oxide ion's by 9%. Against the RPA at the same structures, 131 barriers of F, Cl, N₂ and the oxide ion differed by 8% in r²SCAN, 4% in HSE06, 5% in DD-PBE0 and 14% in HISS (root mean squares, over their mean of 1.3 eV). But 31 of a peroxide were on average 5% under the RPA's in r²SCAN, and 28% over it in HSE06, 33% in DD-PBE0 and 55% in HISS. These defects' prefactors weren't tested, and nor was the harmonic approximation.", "lab_check": "We know of no measured barrier or rate that is surely this defect's, so these values are unchecked.", "cell": {"atoms": "In72 O108", "side_Å": 13.59, "film's_density_g/cm³": 6.77}, "site": "cell 7, site 91, an O that was chosen at random, apart from its cell's others", "charges": [{"charge": "−2", "start": {"it_is": "an oxide ion", "its_anions": [{"atom": "O", "its_metals_(and_how_many_O_each_has)": "In at 2.10 Å (6 O), In at 2.15 Å (5 O), In at 2.24 Å (6 O)", "Bader_charge_e": -1.25}]}, "other_charges'_lowest_forms,_with_electrons_at_the_conduction_edge": {"0": {"away_Å": 6.4, "over_this_start,_with_that_move_but_no_barrier_eV": {"r²SCAN": 1.2, "HSE06": 0.96, "DD-PBE0": 1.54, "HISS": 1.41, "HSE06, relaxed": 1.06}}, "−1": {"away_Å": 0.7, "over_this_start,_with_that_move_but_no_barrier_eV": {"HSE06, relaxed": 0.88}}}, "search": "43 relaxations at neighbouring places, 31 NEBs and 26 saddles, some of which may be the same", "hops": [{"hop": "the spare oxide ion moves on", "the_spare's_place_moves,_whichever_O_takes_it,_by_Å": 6.56, "saddles_on_the_way": 3, "film's_change": {"furthest_move": "O by 2.12 Å", "move_over_0.5_Å": "7 O and 3 In", "bonds_broken": "8 In–O", "bonds_made": "7 In–O"}, "saddle": {"its_unstable_mode_moves_most": "O", "moving_O's_metals": "In at 2.06 Å (6 O), In at 2.10 Å (5 O), In at 2.54 Å (6 O)", "atoms_within_3.5_Å_of_the_moving_O_xyz": "O 0.00 0.00 0.00; In 0.02 -1.82 -0.95; In -1.17 0.86 1.52; In -1.27 1.34 -1.74; O -0.85 -0.52 -2.60; O -2.42 1.49 -0.01; O 0.18 2.39 1.60; O 1.94 -2.20 -0.10; In 2.67 -0.72 1.15; O 0.40 2.67 -1.37; O -1.04 -0.86 2.80; O -0.78 -3.14 0.60; O 2.43 0.22 -2.39; In 2.55 1.94 -1.26", "imaginary_wavenumber_cm⁻¹": 106}, "end": {"it_is": "an oxide ion", "its_anions": [{"atom": "O", "its_metals_(and_how_many_O_each_has)": "In at 2.18 Å (6 O), In at 2.18 Å (6 O), In at 2.19 Å (6 O)", "Bader_charge_e": -1.29}]}, "end_over_the_start_eV": {"r²SCAN": 0.32, "HSE06": 0.12, "DD-PBE0": 0.13, "HISS": -0.02, "HSE06, relaxed": 0.12}, "barrier_eV": {"r²SCAN": 1.02, "HSE06": 0.86, "DD-PBE0": 0.87, "HISS": 0.77, "HSE06, relaxed": 0.87}, "barrier's_range_across_methods": {"eV": 0.26, "percent_of_their_mean": 29}, "zero-point_change_eV": 0.04, "rates": {"100 °C": {"prefactor_THz": 1.6, "log10_of_the_rate_per_second": {"r²SCAN": -1.6, "HSE06": 0.6, "DD-PBE0": 0.4, "HISS": 1.9, "HSE06, relaxed": 0.4}, "range_in_decades": 3.5}, "250 °C": {"prefactor_THz": 2.0, "log10_of_the_rate_per_second": {"r²SCAN": 2.4, "HSE06": 4.0, "DD-PBE0": 3.9, "HISS": 4.9, "HSE06, relaxed": 3.9}, "range_in_decades": 2.5}, "400 °C": {"prefactor_THz": 2.2, "log10_of_the_rate_per_second": {"r²SCAN": 4.7, "HSE06": 5.9, "DD-PBE0": 5.8, "HISS": 6.6, "HSE06, relaxed": 5.8}, "range_in_decades": 1.9}}}, {"hop": "the spare oxide ion moves on", "the_spare's_place_moves,_whichever_O_takes_it,_by_Å": 4.43, "saddles_on_the_way": 1, "film's_change": {"furthest_move": "O by 2.69 Å", "move_over_0.5_Å": "4 O", "bonds_broken": "5 In–O", "bonds_made": "2 In–O"}, "saddle": {"its_unstable_mode_moves_most": "O", "moving_O's_metals": "In at 2.01 Å (6 O), In at 2.05 Å (5 O), In at 2.18 Å (5 O)", "atoms_within_3.5_Å_of_the_moving_O_xyz": "O 0.00 0.00 0.00; In 0.43 0.27 1.95; In -0.03 0.10 -2.05; In -0.44 -2.13 0.03; O -1.55 -1.30 -1.54; O 0.91 -1.83 1.70; O -1.55 1.55 1.72; O -1.18 1.93 -1.81; O 1.96 -0.70 -2.06; O 2.19 1.46 1.29; In -2.47 2.02 -0.17; O 0.89 -3.13 -1.28", "imaginary_wavenumber_cm⁻¹": 44}, "end": {"it_is": "an oxide ion", "its_anions": [{"atom": "O", "its_metals_(and_how_many_O_each_has)": "In at 2.11 Å (5 O), In at 2.15 Å (6 O), In at 2.17 Å (6 O)", "Bader_charge_e": -1.29}]}, "end_over_the_start_eV": {"r²SCAN": 1.12, "HSE06": 1.01, "DD-PBE0": 1.02, "HISS": 0.96, "HSE06, relaxed": 1.02}, "barrier_eV": {"r²SCAN": 1.37, "HSE06": 1.2, "DD-PBE0": 1.22, "HISS": 1.06}, "barrier's_range_across_methods": {"eV": 0.31, "percent_of_their_mean": 26}, "zero-point_change_eV": 0.05, "rates": {"100 °C": {"prefactor_THz": 0.71, "log10_of_the_rate_per_second": {"r²SCAN": -6.7, "HSE06": -4.4, "DD-PBE0": -4.6, "HISS": -2.4}, "range_in_decades": 4.2}, "250 °C": {"prefactor_THz": 0.93, "log10_of_the_rate_per_second": {"r²SCAN": -1.2, "HSE06": 0.4, "DD-PBE0": 0.2, "HISS": 1.8}, "range_in_decades": 3.0}, "400 °C": {"prefactor_THz": 1.0, "log10_of_the_rate_per_second": {"r²SCAN": 1.8, "HSE06": 3.0, "DD-PBE0": 2.9, "HISS": 4.1}, "range_in_decades": 2.4}}, "notes": ["At the saddle, a run in relaxed HSE06 failed."]}], "barriers_of_the_other_hops_that_were_found,_in_r²SCAN_at_the_lower_cutoff_eV": [1.39, 1.44, 1.59, 1.68, 1.81, 1.86, 1.98], "notes": ["While its hops were searched, it settled 0.13 eV under the first search's lowest form, in r²SCAN, and they start from there."]}, {"charge": "0", "start": {"it_is": "a peroxide ion", "bonds": ["O–O at 1.485 Å"], "its_anions": [{"atom": "O", "its_metals_(and_how_many_O_each_has)": "In at 2.13 Å (4 O)", "Bader_charge_e": -0.68}, {"atom": "O", "its_metals_(and_how_many_O_each_has)": "In at 2.11 Å (5 O), In at 2.17 Å (6 O)", "Bader_charge_e": -0.74}]}, "other_charges'_lowest_forms,_with_electrons_at_the_conduction_edge": {"−1": {"away_Å": 6.8, "over_this_start,_with_that_move_but_no_barrier_eV": {"HSE06, relaxed": -0.18}}, "−2": {"away_Å": 6.4, "over_this_start,_with_that_move_but_no_barrier_eV": {"r²SCAN": -1.2, "HSE06": -0.96, "DD-PBE0": -1.54, "HISS": -1.41, "HSE06, relaxed": -1.06}}}, "search": "36 relaxations at neighbouring places, 14 NEBs and 19 saddles, some of which may be the same", "hops": [{"hop": "the O–O bond passes to another pair of O", "saddles_on_the_way": 1, "film's_change": {"furthest_move": "O by 1.82 Å", "move_over_0.5_Å": "3 O", "bonds_broken": "2 In–O", "bonds_made": "3 In–O"}, "saddle": {"its_unstable_mode_moves_most": "O", "bonds": ["O–O at 1.939 Å", "O–O at 1.935 Å"], "its_anions": [{"atom": "O", "its_metals_(and_how_many_O_each_has)": "In at 2.07 Å (4 O), In at 2.17 Å (6 O), In at 2.22 Å (6 O)", "Bader_charge_e": -1.04}, {"atom": "O", "its_metals_(and_how_many_O_each_has)": "In at 2.14 Å (5 O), In at 2.33 Å (6 O)", "Bader_charge_e": -0.65}, {"atom": "O", "its_metals_(and_how_many_O_each_has)": "In at 2.08 Å (5 O), In at 2.16 Å (6 O), In at 2.35 Å (5 O)", "Bader_charge_e": -1.05}], "moving_O's_metals": "In at 2.14 Å (5 O), In at 2.33 Å (6 O)", "atoms_within_3.5_Å_of_the_moving_O_xyz": "O 0.00 0.00 0.00; O -1.32 -1.41 -0.13; O 1.21 1.52 0.03; In -1.12 0.21 -1.82; In 1.12 0.55 1.97; O -0.33 -0.72 2.82; In -0.53 2.90 0.08; O -0.34 2.10 2.10; O 0.40 -0.25 -3.06; O -1.65 2.21 -1.56; In 2.88 0.92 -1.03; O 2.43 -1.25 1.82; O 2.85 -1.11 -1.21; In -0.61 -3.35 -0.38", "imaginary_wavenumber_cm⁻¹": 330}, "end": {"it_is": "a peroxide ion", "bonds": ["O–O at 1.532 Å"], "its_anions": [{"atom": "O", "its_metals_(and_how_many_O_each_has)": "In at 2.21 Å (5 O), In at 2.32 Å (5 O), In at 2.38 Å (5 O)", "Bader_charge_e": -0.74}, {"atom": "O", "its_metals_(and_how_many_O_each_has)": "In at 2.16 Å (5 O), In at 2.23 Å (6 O)", "Bader_charge_e": -0.74}]}, "end_over_the_start_eV": {"r²SCAN": 0.27, "HSE06": 0.3, "DD-PBE0": 0.3, "HISS": 0.34, "HSE06, relaxed": 0.29}, "barrier_eV": {"r²SCAN": 0.86, "HSE06": 1.22, "DD-PBE0": 1.22, "HISS": 1.52, "HSE06, relaxed": 1.23}, "barrier's_range_across_methods": {"eV": 0.66, "percent_of_their_mean": 54}, "zero-point_change_eV": -0.03, "rates": {"100 °C": {"prefactor_THz": 5.8, "log10_of_the_rate_per_second": {"r²SCAN": 1.1, "HSE06": -3.8, "DD-PBE0": -3.7, "HISS": -7.8, "HSE06, relaxed": -3.9}, "range_in_decades": 8.9}, "250 °C": {"prefactor_THz": 4.8, "log10_of_the_rate_per_second": {"r²SCAN": 4.4, "HSE06": 0.9, "DD-PBE0": 0.9, "HISS": -2.0, "HSE06, relaxed": 0.8}, "range_in_decades": 6.4}, "400 °C": {"prefactor_THz": 4.4, "log10_of_the_rate_per_second": {"r²SCAN": 6.2, "HSE06": 3.5, "DD-PBE0": 3.5, "HISS": 1.2, "HSE06, relaxed": 3.4}, "range_in_decades": 4.9}}}], "barriers_of_the_other_hops_that_were_found,_in_r²SCAN_at_the_lower_cutoff_eV": [1.58, 1.64, 1.68, 1.85, 1.88, 1.92, 2.06], "notes": ["In r²SCAN, HSE06, DD-PBE0, HISS and relaxed HSE06, another charge's lowest form lies under the top of every hop that was found, so it may sooner change its charge in a film that has free electrons. Doing so in place may take more."]}], "note_on_the_runs": "A run of rough relaxations has up to four, with the time of all and the steps of the longest.", "run_times": ["rough r²SCAN relaxations of a search, in our DFT code, 21 runs (181 atoms): 464 to 2,041 s each on 4 vCPUs (AMD EPYC, Intel Xeon).", "rough r²SCAN bands, with their saddles and descents, in our DFT code, 45 runs (181 atoms): 297 to 8,637 s each on 4 vCPUs (AMD EPYC, Intel Xeon).", "r²SCAN saddle search and single point, in our DFT code, 3 runs (181 atoms): 250 to 368 s each on 8 vCPUs (AMD EPYC).", "single points in HSE06, DD-PBE0, HISS, with the search for lower states, in our DFT code, 6 runs (181 atoms): 39 to 89 s each on one H100.", "HSE06 saddle search and single point, in our DFT code, 2 runs (181 atoms): 40 s each on one H100.", "r²SCAN relaxation and single point, in our DFT code, 3 runs (181 atoms): 209 to 330 s each on 8 vCPUs (AMD EPYC, Intel Xeon).", "HSE06 relaxation and single point, in our DFT code, 3 runs (181 atoms): 23 to 28 s each on one H100.", "the whole cell's rough r²SCAN force constants, by finite differences, in our DFT code, 5 runs (181 atoms): 218 to 280 s each on one H100."]}